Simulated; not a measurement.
{"material": "P4₂/mcm AgTaF₆(001) on Fm-3m Rb₂PtCl₆(100)", "family": "junctions of semiconductors and insulators", "design": {"substrate": "Rb2PtCl6", "film": "AgTaF6", "fit": 1}, "method": "One abrupt interface between two stoichiometric slabs in vacuum, at 0 K, with the film strained to the substrate. Indices are on the axes of each space group's standard setting. Each crystal was relaxed beforehand in r²SCAN+rVV10 in VASP. The learned potential PET-MAD ranked its faces and endings, and with D3 chose the arrangement, and but for magnetic metals and some other magnets set the film's thinning and inner displacements and each slab's far face, which DFT holds as they are. r²SCAN+rVV10 in our DFT code (PAW, 480 eV, dipole correction) relaxed up to 6 Å on each side of the interface, and the same atoms of each slab alone, for up to three pairs of endings. The values are those of the pair with the highest work of separation less the cost of its two cuts, which is the potential's less what the bare slabs gain in DFT. Band edges are those of the unstrained bulk crystals in HSE06, plus any spin–orbit shift from r²SCAN in VASP, lined up by the atoms' potentials in each slab's middle, and followed to the interface along any field there.", "check_against_measurements": {"summary": "The valence offsets were compared with published measurements on 103 pairs, whatever face was measured, and the conduction offsets on 40, many of them derived from measured gaps. They were 0.91 and 0.93 eV off (root mean square). Half of the valence offsets were within 0.38 eV, but 19 missed by over 1 eV, and the worst by 3.9 eV. Sorted afterwards, those with a face that is said to be made neutral by a partly filled plane, or with a warning of a field, did no better than predicting no change, and those with a gap of over 6 eV were about 1.2 eV off. The work and the dipole are unchecked. About a fifth of the library was added after this comparison: most of its magnets, ordered alloys and semimetals, every crystal of over 24 atoms, and those with Pr, Nd or a noble gas.", "properties": {"valence offset": {"bar": "missed, with a mean error in a change of 0.92 eV, against a bar of 0.35 and 1.76 for predicting no change", "least_change_taken_as_resolved": "0.95 eV"}, "conduction offset": {"bar": "missed, with a mean error in a change of 0.70 eV, against a bar of 0.35 and 1.42 for predicting no change", "least_change_taken_as_resolved": "0.95 eV"}}}, "known_limit": "Our DFT code often warns that a k-mesh, which is shifted off Γ, lacks the crystal's symmetry. For 107 bulk crystals with that warning, the HSE06 gaps were within 0.1 eV of VASP's. Its effect on the slabs is untested.", "warnings": ["Nothing tests how far the two crystals would react in time, or whether this interface could be grown. Other faces, endings or oxygen contents can give very different values."], "caution": "Some of these results are doubtful; see the notes after them.", "substrate": {"formula": "Rb2PtCl6", "space_group": "Fm-3m", "lattice_lengths_A": [9.836, 9.836, 9.836], "face": "(100)", "cells_in_the_ending": 1, "outer_planes_before_relaxing": "RbCl, PtCl₄ at 2.5 Å (the cut goes through a plane of Rb₂Cl₂, and leaves it partly filled, with RbCl)", "on_the_relaxed_bare_face": "each element's outermost atom lies at a depth of 0.0 Å for Cl, 0.3 Å for Rb and 2.3 Å for Pt", "hse06_gap_eV": 3.02, "r2scan_rvv10_gap_without_spin_orbit_coupling_eV": 2.03, "spin_orbit_coupling_included": true, "bare_ionisation_energy_eV": 6.34, "bare_electron_affinity_eV": 3.33}, "film": {"formula": "AgTaF6", "space_group": "P4_2/mcm", "lattice_lengths_A": [4.951, 4.951, 9.277], "face": "(001)", "cells_in_the_ending": 2, "outer_planes_before_relaxing": "Ag, F₄ at 1.0 Å, Ta₂F₄ at 2.3 Å", "on_the_relaxed_bare_face": "each element's outermost atom lies at a depth of 0.0 Å for F, 0.2 Å for Ag and 1.5 Å for Ta", "note": "The lattice lengths are the unstrained crystal's, and the bare levels the strained film's.", "hse06_gap_eV": 5.2, "r2scan_rvv10_gap_without_spin_orbit_coupling_eV": 3.81, "spin_orbit_coupling_included": true, "bare_ionisation_energy_eV": 8.21, "bare_electron_affinity_eV": 3.01}, "fit": "4 cells of AgTaF₆(001) on 2 of Rb₂PtCl₆(100), with [010] along [001], in 96.7 Å² and 200 atoms; the film is strained by −0.7% and −0.7% in the plane and +0.4% along its normal", "values": {"valence_offset_eV": 0.06, "conduction_offset_eV": 2.24, "work_of_separation_J_per_m2": 0.49, "shortest_distance_across_A": 2.51, "interface_dipole_eV": 1.93, "alignment": "between types I and II, as the two valence edges are nearly level"}, "standard_errors": {}, "definitions": {"valence_offset_eV": "The film's valence edge less the substrate's.", "conduction_offset_eV": "The film's conduction edge less the substrate's.", "work_of_separation_J_per_m2": "The energy to part the interface into two relaxed slabs, with the film still strained.", "shortest_distance_across_A": "The shortest distance between an atom of the substrate and one of the film.", "interface_dipole_eV": "How far joining raises the film's levels against the substrate's, from where a common vacuum level puts them."}, "search": ["the learned potential PET-MAD, with D3's dispersion, relaxed 32 placings, and has a work of separation of 0.51 J/m² for this one", "Rb₂PtCl₆ ends, before relaxing and in one cell of its face, in RbCl, PtCl₄ at 2.5 Å (the cut goes through a plane of Rb₂Cl₂, and leaves it partly filled, with RbCl)", "AgTaF₆(001) is made neutral by a partly filled outer plane, and ends, before relaxing and in 2 cells of its face, in Ag, F₄ at 1.0 Å, Ta₂F₄ at 2.3 Å"], "other_endings": [], "bonding": "shortest distance across 2.51 Å (Ag–Cl, the film's atom first); contacts within 1.17 times their covalent radii and 0.7 Å of both atoms' shortest: Ag–Cl 4.1 per nm² at 2.51–2.86 Å, F–Rb 9.3 per nm² at 2.77–3.16 Å", "structure": {"cell_A": [[6.955, 6.955, 0.0], [-6.955, 6.955, 0.0], [0.0, 0.0, 51.2]], "symbols": "Rb Cl Pt Cl Cl Cl Cl Cl Rb Rb Cl Pt Cl Cl Cl Cl Cl Rb Rb Cl Pt Cl Cl Cl Cl Cl Rb Rb Cl Pt Cl Cl Cl Cl Cl Rb Rb Cl Pt Cl Cl Cl Cl Cl Rb Rb Cl Pt Cl Cl Cl Cl Cl Rb Rb Cl Pt Cl Cl Cl Cl Cl Rb Rb Cl Pt Cl Cl Cl Cl Cl Rb Ag F F F F Ta F F Ta F F F F F F Ag Ag F F F F Ta F F Ta F F F F F F Ag Ag F F F F Ta F F Ta F F F F F F Ag Ag F F F F Ta F F Ta F F F F F F Ag Ag F F F F Ta F F Ta F F F F F F Ag Ag F F F F Ta F F Ta F F F F F F Ag Ag F F F F Ta F F Ta F F F F F F Ag Ag F F F F Ta F F Ta F F F F F F Ag", "substrate_atoms": 72, "positions_from_the_learned_potential_A": [[-3.49, 6.95, 6.83], [3.47, 3.47, 6.51], [-3.48, 10.43, 8.87], [1.81, 5.11, 8.89], [-1.81, 8.79, 8.89], [1.82, 1.82, 8.9], [-1.82, 12.08, 8.89], [-3.47, 10.43, 11.2], [0.0, 3.47, 11.35], [-3.48, 6.95, 11.41], [-0.0, 13.91, 11.52], [0.0, 0.0, 13.86], [-1.65, 8.6, 13.86], [1.65, 5.31, 13.86], [5.31, 5.31, 13.86], [1.65, 1.65, 13.86], [0.0, 13.91, 16.19], [-3.48, 6.95, 16.32], [0.0, 3.48, 16.32], [3.48, 3.48, 16.44], [3.48, 3.48, 18.78], [1.83, 5.13, 18.78], [-1.83, 8.78, 18.78], [1.83, 1.83, 18.78], [5.13, 5.13, 18.78], [-3.47, 10.44, 21.12], [-0.03, 3.47, 21.27], [-3.5, 6.95, 21.15], [6.88, 6.95, 21.38], [-6.82, 6.94, 23.71], [-1.72, 8.6, 23.88], [1.61, 5.31, 23.82], [-1.52, 12.25, 23.82], [-5.21, 8.64, 23.58], [0.15, 7.08, 26.11], [-0.35, 3.24, 26.41], [3.47, 6.95, 6.83], [3.47, 10.43, 6.51], [3.48, 10.43, 8.87], [1.81, 12.07, 8.89], [-1.81, 1.83, 8.89], [1.82, 8.78, 8.9], [-1.82, 5.12, 8.89], [-3.47, 3.47, 11.2], [0.0, 10.43, 11.35], [3.48, 6.95, 11.41], [-0.0, 6.95, 11.52], [-0.0, 6.95, 13.86], [5.31, 8.6, 13.86], [1.65, 12.26, 13.86], [-1.65, 5.31, 13.86], [1.65, 8.6, 13.86], [-0.0, 6.95, 16.19], [3.48, 6.95, 16.32], [0.0, 10.43, 16.32], [3.48, 10.43, 16.44], [3.48, 10.43, 18.78], [1.83, 12.08, 18.78], [5.13, 8.78, 18.78], [1.83, 8.78, 18.78], [-1.83, 5.13, 18.78], [-3.46, 3.47, 21.11], [-0.02, 10.42, 21.22], [3.46, 6.94, 21.32], [-0.13, 6.89, 21.48], [-0.01, 6.97, 23.81], [-1.55, 1.6, 23.83], [-5.18, 5.27, 23.57], [-1.72, 5.35, 24.02], [1.62, 8.62, 23.67], [-6.4, 6.91, 26.01], [-0.1, 10.5, 26.2], [-4.84, 6.28, 44.69], [3.35, 9.88, 44.68], [0.77, 9.49, 44.62], [-0.02, 6.53, 44.6], [-2.6, 6.15, 44.67], [2.04, 9.58, 43.26], [1.81, 11.5, 43.12], [2.39, 7.74, 43.16], [-1.3, 6.44, 43.25], [-1.64, 8.29, 43.15], [-1.08, 4.52, 43.1], [0.76, 9.4, 41.88], [3.49, 9.89, 42.03], [-2.75, 6.14, 42.02], [-0.02, 6.63, 41.86], [-4.85, 6.29, 40.9], [-1.36, 9.76, 40.88], [1.95, 11.11, 39.9], [2.28, 8.42, 39.9], [-1.53, 7.63, 39.9], [-1.2, 4.94, 39.9], [2.12, 9.76, 38.56], [-2.94, 3.0, 38.56], [0.21, 9.56, 38.56], [-1.36, 6.28, 38.56], [0.54, 6.48, 38.56], [-3.26, 6.08, 38.56], [2.28, 8.42, 37.22], [1.95, 11.1, 37.22], [-1.2, 4.94, 37.22], [-1.53, 7.63, 37.22], [-4.84, 6.28, 36.23], [-1.36, 9.76, 36.23], [3.46, 9.92, 35.24], [0.77, 9.59, 35.25], [-0.02, 6.44, 35.24], [-2.7, 6.11, 35.25], [2.12, 9.76, 33.9], [1.92, 11.66, 33.9], [2.31, 7.85, 33.9], [-1.36, 6.28, 33.9], [-1.55, 8.18, 33.9], [-1.17, 4.38, 33.9], [0.73, 9.55, 32.61], [3.41, 9.89, 32.52], [-2.68, 6.06, 32.55], [-0.01, 6.44, 32.58], [-4.84, 6.58, 31.66], [-1.3, 10.09, 31.41], [1.6, 11.36, 30.72], [1.99, 8.65, 30.37], [-1.63, 7.89, 30.6], [-1.04, 5.21, 30.44], [2.03, 10.21, 29.26], [-3.07, 3.38, 29.58], [0.14, 9.97, 29.03], [-1.62, 6.56, 29.21], [0.23, 6.92, 28.96], [-3.42, 6.19, 29.71], [2.3, 9.07, 27.73], [1.97, 11.6, 27.98], [-1.69, 5.22, 27.86], [-2.18, 7.83, 27.92], [-3.66, 7.03, 25.3], [-1.36, 2.8, 44.69], [-0.13, 13.36, 44.68], [4.25, 6.01, 44.62], [-3.5, 10.01, 44.6], [0.88, 2.67, 44.67], [5.52, 6.11, 43.26], [5.29, 8.03, 43.12], [-1.09, 11.22, 43.16], [2.18, 2.96, 43.25], [1.84, 4.81, 43.15], [-4.55, 8.0, 43.1], [4.24, 5.92, 41.88], [0.01, 13.37, 42.03], [0.73, 2.66, 42.02], [-3.49, 10.1, 41.86], [-1.37, 2.81, 40.9], [2.12, 6.29, 40.88], [5.42, 7.63, 39.9], [-1.2, 11.9, 39.9], [1.95, 4.15, 39.9], [-4.67, 8.42, 39.9], [5.59, 6.28, 38.56], [-6.41, 6.48, 38.56], [3.69, 6.08, 38.56], [2.12, 2.81, 38.56], [-2.94, 9.96, 38.56], [0.21, 2.61, 38.56], [-1.2, 11.89, 37.22], [5.42, 7.63, 37.22], [-4.68, 8.42, 37.22], [1.95, 4.15, 37.22], [-1.36, 2.81, 36.23], [2.12, 6.28, 36.23], [-0.02, 13.4, 35.24], [4.25, 6.11, 35.25], [-3.5, 9.92, 35.24], [0.77, 2.63, 35.25], [5.59, 6.28, 33.9], [5.4, 8.18, 33.9], [-1.17, 11.33, 33.9], [2.12, 2.8, 33.9], [1.92, 4.7, 33.9], [-4.64, 7.85, 33.9], [4.24, 6.09, 32.58], [-0.05, 13.38, 32.53], [0.78, 2.6, 32.56], [-3.49, 9.89, 32.56], [-1.32, 3.17, 31.52], [2.13, 6.62, 31.54], [5.27, 7.91, 30.64], [-1.31, 12.21, 30.4], [1.91, 4.39, 30.63], [-4.65, 8.59, 30.41], [5.43, 6.69, 29.17], [-6.62, 6.88, 29.12], [3.49, 6.49, 29.33], [2.13, 3.11, 29.23], [-2.96, 10.32, 29.29], [0.22, 2.88, 29.28], [5.32, 5.44, 27.75], [5.13, 8.1, 27.92], [-4.76, 8.96, 27.69], [1.87, 4.53, 27.94], [2.43, 6.73, 27.16]], "relaxed_positions_A": [[-3.49, 6.95, 6.83], [3.47, 3.47, 6.51], [-3.48, 10.43, 8.87], [1.81, 5.11, 8.89], [-1.81, 8.79, 8.89], [1.82, 1.82, 8.9], [-1.82, 12.08, 8.89], [-3.47, 10.43, 11.2], [0.0, 3.47, 11.35], [-3.48, 6.95, 11.41], [-0.0, 13.91, 11.52], [0.0, 0.0, 13.86], [-1.65, 8.6, 13.86], [1.65, 5.31, 13.86], [5.31, 5.31, 13.86], [1.65, 1.65, 13.86], [0.0, 13.91, 16.19], [-3.48, 6.95, 16.32], [0.0, 3.48, 16.32], [3.48, 3.48, 16.44], [3.48, 3.48, 18.78], [1.83, 5.13, 18.78], [-1.83, 8.78, 18.78], [1.83, 1.83, 18.78], [5.13, 5.13, 18.78], [-3.47, 10.44, 21.11], [-0.03, 3.47, 21.27], [-3.5, 6.95, 21.16], [6.86, 6.94, 21.36], [-6.8, 6.92, 23.68], [-1.73, 8.56, 23.93], [1.61, 5.3, 23.71], [-1.48, 12.23, 23.81], [-5.19, 8.61, 23.54], [0.21, 7.01, 26.08], [-0.4, 3.2, 26.43], [3.47, 6.95, 6.83], [3.47, 10.43, 6.51], [3.48, 10.43, 8.87], [1.81, 12.07, 8.89], [-1.81, 1.83, 8.89], [1.82, 8.78, 8.9], [-1.82, 5.12, 8.89], [-3.47, 3.47, 11.2], [0.0, 10.43, 11.35], [3.48, 6.95, 11.41], [-0.0, 6.95, 11.52], [0.0, 6.95, 13.86], [5.31, 8.6, 13.86], [1.65, 12.26, 13.86], [-1.65, 5.31, 13.86], [1.65, 8.6, 13.86], [0.0, 6.95, 16.19], [3.48, 6.95, 16.32], [0.0, 10.43, 16.32], [3.48, 10.43, 16.44], [3.48, 10.43, 18.78], [1.83, 12.08, 18.78], [5.13, 8.78, 18.78], [1.83, 8.78, 18.78], [-1.83, 5.13, 18.78], [-3.46, 3.47, 21.11], [-0.02, 10.42, 21.24], [3.46, 6.94, 21.33], [-0.19, 6.9, 21.46], [-0.02, 6.95, 23.79], [-1.53, 1.58, 23.82], [-5.15, 5.28, 23.52], [-1.72, 5.35, 24.03], [1.6, 8.61, 23.63], [-6.35, 6.89, 25.97], [-0.17, 10.43, 26.26], [-4.87, 6.37, 44.63], [3.32, 9.98, 44.62], [0.74, 9.58, 44.56], [-0.05, 6.63, 44.54], [-2.62, 6.24, 44.61], [2.01, 9.68, 43.2], [1.78, 11.6, 43.06], [2.36, 7.84, 43.1], [-1.32, 6.54, 43.19], [-1.67, 8.38, 43.09], [-1.1, 4.62, 43.04], [0.74, 9.49, 41.82], [3.46, 9.99, 41.97], [-2.78, 6.23, 41.96], [-0.04, 6.72, 41.8], [-4.88, 6.38, 40.84], [-1.39, 9.86, 40.82], [1.92, 11.2, 39.84], [2.25, 8.51, 39.84], [-1.56, 7.73, 39.84], [-1.22, 5.04, 39.84], [2.09, 9.86, 38.5], [-2.97, 3.1, 38.5], [0.19, 9.66, 38.5], [-1.39, 6.38, 38.5], [0.51, 6.58, 38.5], [-3.29, 6.18, 38.5], [2.25, 8.51, 37.16], [1.92, 11.2, 37.16], [-1.23, 5.04, 37.16], [-1.56, 7.72, 37.16], [-4.87, 6.38, 36.17], [-1.39, 9.86, 36.17], [3.43, 10.02, 35.18], [0.75, 9.69, 35.18], [-0.05, 6.54, 35.18], [-2.73, 6.21, 35.18], [2.09, 9.85, 33.84], [1.9, 11.76, 33.84], [2.28, 7.95, 33.84], [-1.39, 6.38, 33.84], [-1.58, 8.28, 33.84], [-1.2, 4.47, 33.84], [0.72, 9.64, 32.53], [3.39, 9.99, 32.46], [-2.7, 6.16, 32.48], [-0.04, 6.54, 32.51], [-4.86, 6.59, 31.63], [-1.35, 10.09, 31.46], [1.63, 11.37, 30.67], [2.07, 8.64, 30.33], [-1.66, 7.94, 30.5], [-1.07, 5.23, 30.38], [2.04, 10.2, 29.24], [-3.05, 3.4, 29.51], [0.15, 9.93, 29.05], [-1.63, 6.58, 29.15], [0.23, 6.93, 28.9], [-3.44, 6.22, 29.62], [2.29, 9.06, 27.7], [1.93, 11.58, 27.94], [-1.69, 5.24, 27.79], [-2.17, 7.82, 27.81], [-3.63, 7.07, 25.38], [-1.39, 2.9, 44.63], [-0.16, 13.45, 44.62], [4.22, 6.11, 44.56], [-3.53, 10.1, 44.54], [0.85, 2.77, 44.61], [5.49, 6.2, 43.2], [5.26, 8.12, 43.06], [-1.12, 11.31, 43.1], [2.15, 3.06, 43.19], [1.81, 4.9, 43.09], [-4.58, 8.09, 43.04], [4.21, 6.02, 41.82], [-0.01, 13.46, 41.97], [0.7, 2.76, 41.96], [-3.52, 10.2, 41.8], [-1.4, 2.9, 40.84], [2.09, 6.38, 40.82], [5.4, 7.73, 39.84], [-1.22, 11.99, 39.84], [1.92, 4.25, 39.84], [-4.7, 8.51, 39.84], [5.57, 6.38, 38.5], [-6.44, 6.58, 38.5], [3.66, 6.18, 38.5], [2.09, 2.9, 38.5], [-2.97, 10.05, 38.5], [0.19, 2.7, 38.5], [-1.23, 11.99, 37.16], [5.4, 7.72, 37.16], [-4.7, 8.51, 37.16], [1.92, 4.25, 37.16], [-1.39, 2.9, 36.17], [2.09, 6.38, 36.17], [-0.05, 13.49, 35.18], [4.22, 6.21, 35.18], [-3.52, 10.02, 35.18], [0.75, 2.73, 35.18], [5.57, 6.38, 33.84], [5.37, 8.28, 33.84], [-1.2, 11.43, 33.84], [2.09, 2.9, 33.84], [1.9, 4.8, 33.84], [-4.67, 7.95, 33.84], [4.22, 6.18, 32.51], [-0.07, 13.48, 32.48], [0.76, 2.69, 32.49], [-3.52, 10.0, 32.5], [-1.36, 3.17, 31.51], [2.1, 6.59, 31.53], [5.27, 7.92, 30.58], [-1.25, 12.19, 30.37], [1.87, 4.41, 30.56], [-4.64, 8.61, 30.39], [5.45, 6.67, 29.15], [-6.6, 6.91, 29.06], [3.52, 6.43, 29.32], [2.11, 3.1, 29.19], [-2.98, 10.34, 29.24], [0.21, 2.85, 29.24], [5.35, 5.43, 27.71], [5.09, 8.04, 27.87], [-4.76, 8.93, 27.66], [1.83, 4.49, 27.87], [2.44, 6.72, 27.19]], "largest_force_eV_per_A": 0.073}, "notes_on_the_results": {"warnings": ["Rb₂PtCl₆'s bare levels, and so the dipole, are those of its partly filled plane, and may be far from a real surface's. So may the line-up, where the crystals hardly bond.", "AgTaF₆'s bare levels, and so the dipole, are those of its partly filled plane, and may be far from a real surface's. So may the line-up, where the crystals hardly bond.", "The joined cell has rearranged, moving an atom of Ag in AgTaF₆ by 3.9 Å, and another search could end elsewhere.", "The crystals have begun to react or mix, and the values include that. These atoms have lost at least half of their shortest bonds to their own crystal, and are bonded to the other: 1 Ag of AgTaF₆ (from F to Cl).", "In the joined cell, through much of the slab of AgTaF₆, some distances between neighbours have changed by about 0.3 Å beyond any strain, so it may no longer have the structure that is named."]}, "run_times": ["structure search with the learned potential PET-MAD and D3 (200 atoms): 757 s on 16 vCPUs (AMD EPYC).", "r²SCAN+rVV10 potentials and edges of a bulk crystal in our DFT code, 2 runs (9 to 16 atoms): 7 to 17 s each on 16 vCPUs (AMD EPYC, Intel Xeon).", "HSE06 band edges of a bulk crystal in our DFT code, 2 runs (9 to 16 atoms): 9 s each on 16 vCPUs (AMD EPYC).", "r²SCAN+rVV10 relaxation of a slab in our DFT code, 3 runs (72 to 200 atoms): 76 to 771 s each on 16 vCPUs (Intel Xeon).", "r²SCAN+rVV10 single point of a slab in our DFT code, 3 runs (72 to 200 atoms): 30 to 137 s each on 16 vCPUs (Intel Xeon)."]}